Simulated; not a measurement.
{"material": "C2/m Ni₃Sn₄(100) on Pna2₁ ZnSiN₂(120)", "family": "metals on semiconductors and insulators", "design": {"substrate": "ZnSiN2", "film": "Ni3Sn4", "fit": 1}, "method": "One abrupt interface between two stoichiometric slabs in vacuum, at 0 K, with the film strained to the substrate. Indices are on the axes of each space group's standard setting. Each crystal was relaxed beforehand in r²SCAN+rVV10 in VASP. The learned potential PET-MAD ranked its faces and endings, and with D3 chose the arrangement, and but for magnetic metals and some other magnets set the film's thinning and inner displacements and each slab's far face, which DFT holds as they are. r²SCAN+rVV10 in our DFT code (PAW, 480 eV, dipole correction) relaxed up to 6 Å on each side of the interface, and the same atoms of each slab alone, for up to three pairs of endings. The values are those of the pair with the highest work of separation less the cost of its two cuts, which is the potential's less what the bare slabs gain in DFT. That pair's bare film is then compared, by its shape, with a table, made once beforehand, of the substrates that this library's calculations relaxed for the same cut of its face. Here the most like of them lies clearly above the lowest in a cell that tiles this one, of those with no more paired anions. So the film is also started from that lowest slab, strained to fit, and relaxed and run in the same way as the search's. It ends 0.57 J/m² lower, so the work of separation, the film's bare levels and the dipole are that film's. Band edges are those of the unstrained bulk crystals in HSE06, plus any spin–orbit shift, lined up by the atoms' potentials in each slab's middle, and followed to the interface along any field there. The spin–orbit shifts of ZnSiN₂ are from r²SCAN in VASP.", "check_against_measurements": {"summary": "The barriers were compared with published measurements on 249 pairs, whatever face was measured and with a pair's two barriers related by its measured gap, and were 0.45 eV off for electrons and 0.53 for holes (root mean square), with the largest misses on wide gaps. Their differences between two substrates under one metal beat predicting none, though for electrons only narrowly without the gaps of over 5 eV, but those between two metals on one substrate didn't: they were 0.44 eV off against 0.38, though 70% of those measured at 0.2 eV or more had the right sign. The works were compared with those of 62 pairs, mostly from liquid drops on ceramics or glass and then raised by 28% (the median by which the solid metals' calculated surface energies exceed their liquids' measured surface tensions), and were 0.76 J/m² too high on average, most of all on nitrides, SiC and diamond, and their differences were worse than predicting none (1.04 against 0.54 J/m²). The dipole is unchecked. Where two metals' barriers were calculated to differ by 0.65 eV or more, the measured difference was typically a third of that, so a ranking of metals is the calculation's, and may not hold in real contacts. The 25 electron barriers that were calculated at 0.6 eV or less, with 1.5 eV or more for holes, were 0.5 eV too low on average. About a fifth of the library was added after this comparison: most of its magnets, ordered alloys and semimetals, every crystal of over 24 atoms, and those with Pr, Nd or a noble gas. Eleven electron barriers with those metals, seven of them Cr's, were then 0.77 eV off, or 0.43 without Cr on BN, which was 2.2 eV too low. Three more were stopped unfinished.", "properties": {"electron barrier": {"bar": "missed, with an error in a change of substrate of 0.63 eV, against a bar of 0.40 and 1.31 for predicting no change", "least_change_taken_as_resolved": "0.65 eV"}, "hole barrier": {"bar": "missed, with an error in a change of substrate of 0.80 eV, against a bar of 0.40 and 1.71 for predicting no change", "least_change_taken_as_resolved": "0.8 eV"}}, "failed": {"a barrier's change between two metals on one substrate": "an error of 0.44 eV, against a bar of 0.40 and 0.38 for predicting no change", "work of separation": "an error in a change of 1.04 J/m², against a bar of 0.45 and 0.54 for predicting no change"}}, "known_limit": "Against measurements of liquid metals on crystals with a gap, this method's works of separation did worse than predicting no change. They are those of ideal, clean faces, and can be many times the measured ones, above all on diamond, SiC and nitrides.", "warnings": ["Nothing tests how far the two crystals would react in time, or whether this interface could be grown. Other faces, endings or oxygen contents can give very different values."], "caution": "Some of these results are doubtful; see the notes after them.", "substrate": {"formula": "ZnSiN2", "space_group": "Pna2_1", "lattice_lengths_A": [5.229, 6.244, 5.019], "face": "(120)", "cells_in_the_ending": 1, "outer_planes_before_relaxing": "Zn₂Si₂N₃, N at 0.4 Å, Zn₂Si₂N₃ at 1.1 Å, N at 1.3 Å", "on_the_relaxed_bare_face": "each element's outermost atom lies at a depth of 0.0 Å for N, 0.4 Å for Zn and 0.5 Å for Si", "hse06_gap_eV": 4.88, "r2scan_rvv10_gap_without_spin_orbit_coupling_eV": 3.86, "spin_orbit_coupling_included": true, "bare_ionisation_energy_eV": 7.17, "bare_electron_affinity_eV": 2.29}, "film": {"formula": "Ni3Sn4", "space_group": "C2/m", "lattice_lengths_A": [12.135, 4.041, 5.201], "face": "(100)", "cells_in_the_ending": 1, "outer_planes_before_relaxing": "Ni, Sn at 0.8 Å, Sn at 2.0 Å, Ni at 2.5 Å", "on_the_relaxed_bare_face": "each element's outermost atom lies at a depth of 0.0 Å for Sn and 0.1 Å for Ni", "note": "The lattice lengths are the unstrained crystal's, and the bare levels the strained film's.", "bare_work_function_eV": 4.52}, "fit": "3 cells of Ni₃Sn₄(100) on 1 of ZnSiN₂(120), with [001] along [001], in 61.1 Å² and 154 atoms; the film is strained by +0.5% and −3.5% in the plane and +1.5% along its normal", "values": {"electron_barrier_eV": 2.58, "hole_barrier_eV": 2.3, "work_of_separation_J_per_m2": 1.78, "shortest_distance_across_A": 1.84, "interface_dipole_eV": -0.35}, "standard_errors": {}, "definitions": {"electron_barrier_eV": "The substrate's conduction edge less the Fermi level.", "hole_barrier_eV": "The Fermi level less the substrate's valence edge.", "work_of_separation_J_per_m2": "The energy to part the interface into two relaxed slabs, with the film still strained.", "shortest_distance_across_A": "The shortest distance between an atom of the substrate and one of the film.", "interface_dipole_eV": "How far joining raises the film's levels against the substrate's, from where a common vacuum level puts them."}, "search": ["the learned potential PET-MAD, with D3's dispersion, relaxed 96 placings of 3 pairs of endings, and has a work of separation of 2.39 J/m² for this one, against its own bare slabs", "ZnSiN₂ ends, before relaxing and in one cell of its face, in Zn₂Si₂N₃, N at 0.4 Å, Zn₂Si₂N₃ at 1.1 Å, N at 1.3 Å", "Ni₃Sn₄ ends, before relaxing and in one cell of its face, in Ni, Sn at 0.8 Å, Sn at 2.0 Å, Ni at 2.5 Å"], "other_endings": ["with Ni₃Sn₄ ending in Sn, Ni at 0.5 Å, Ni at 1.3 Å, Sn at 1.8 Å, the search's own cells rank 0.26 J/m² behind in the same DFT, and that pair was taken no further", "with Ni₃Sn₄ ending in Sn, Ni at 0.8 Å, Sn at 1.7 Å, Sn at 2.9 Å, the search's own cells rank 0.44 J/m² behind in the same DFT, and that pair was taken no further"], "bonding": "shortest distance across 1.84 Å (Ni–N, the film's atom first); contacts within 1.17 times their covalent radii and 0.7 Å of both atoms' shortest: Ni–N 4.9 per nm² at 1.84–1.98 Å, Sn–Si 3.3 per nm² at 2.65–2.78 Å, Sn–Zn 1.6 per nm² at 2.84 Å", "structure": {"cell_A": [[5.019, 0.0, 0.0], [0.0, 12.18, 0.0], [0.0, 0.0, 43.2]], "symbols": "N N Si Si Zn Zn N N N N Zn Zn Si Si N N N N Si Si Zn Zn N N N N Zn Zn Si Si N N N N Si Si Zn Zn N N N N Zn Zn Si Si N N N N Si Si Zn Zn N N N N Zn Zn Si Si N N N N Si Si Zn Zn N N N N Zn Zn Si Si N N N N Si Si Zn Zn N N N N Zn Zn Si Si N N N N Si Si Zn Zn N N N N Zn Zn Si Si N N Sn Sn Ni Ni Sn Sn Ni Sn Sn Ni Ni Sn Sn Ni Sn Sn Ni Ni Sn Sn Ni Sn Sn Ni Ni Sn Sn Ni Sn Sn Ni Ni Sn Sn Ni Sn Sn Ni Ni Sn Sn Ni", "substrate_atoms": 112, "positions_from_the_learned_potential_A": [[3.23, 1.04, 6.79], [2.99, 9.9, 6.92], [4.87, 4.07, 7.38], [4.74, 1.06, 7.33], [4.89, 7.11, 7.29], [4.83, 10.14, 7.18], [3.27, 4.25, 7.14], [2.98, 7.07, 7.27], [0.51, 2.55, 7.69], [0.78, 5.4, 7.79], [2.45, 11.62, 7.57], [2.48, 2.53, 7.78], [2.53, 8.62, 7.9], [2.53, 5.59, 7.92], [0.5, 11.88, 8.0], [0.77, 8.62, 8.13], [3.28, 8.72, 9.52], [2.96, 5.45, 9.64], [5.01, 11.76, 9.71], [5.0, 8.75, 9.7], [4.99, 2.56, 9.84], [4.99, 5.67, 9.79], [3.3, 11.94, 9.77], [2.98, 2.57, 9.9], [0.5, 10.26, 10.41], [0.78, 0.89, 10.54], [2.52, 7.21, 10.59], [2.53, 10.25, 10.57], [2.51, 4.09, 10.62], [2.53, 1.03, 10.61], [0.49, 7.39, 10.68], [0.77, 4.11, 10.81], [3.28, 4.24, 12.17], [2.99, 0.96, 12.31], [5.02, 7.3, 12.36], [5.02, 4.25, 12.36], [0.0, 10.29, 12.39], [0.0, 1.16, 12.39], [3.28, 7.46, 12.46], [2.99, 10.27, 12.6], [0.48, 5.78, 13.07], [0.77, 8.59, 13.22], [2.51, 2.71, 13.28], [2.51, 5.75, 13.29], [2.51, 11.79, 13.31], [2.51, 8.75, 13.31], [0.48, 2.9, 13.36], [0.77, 11.8, 13.5], [3.28, 11.93, 14.86], [2.99, 8.65, 14.99], [5.02, 2.81, 15.04], [5.02, 11.94, 15.04], [0.0, 5.8, 15.07], [0.0, 8.85, 15.07], [3.28, 2.97, 15.14], [2.99, 5.78, 15.28], [0.48, 1.29, 15.75], [0.77, 4.1, 15.9], [2.51, 10.4, 15.96], [2.51, 1.26, 15.97], [2.51, 7.3, 15.99], [2.51, 4.26, 15.99], [0.48, 10.59, 16.04], [0.77, 7.31, 16.18], [3.28, 7.44, 17.54], [2.99, 4.16, 17.67], [5.02, 10.5, 17.72], [5.02, 7.45, 17.72], [0.0, 1.31, 17.75], [0.0, 4.36, 17.75], [3.28, 10.66, 17.82], [2.99, 1.29, 17.96], [0.48, 8.98, 18.43], [0.77, 11.79, 18.58], [2.51, 5.91, 18.64], [2.51, 8.96, 18.65], [2.51, 2.81, 18.67], [2.51, 11.95, 18.67], [0.48, 6.1, 18.72], [0.77, 2.82, 18.86], [3.28, 2.96, 20.22], [2.99, 11.86, 20.35], [5.02, 6.02, 20.4], [5.02, 2.96, 20.39], [0.0, 9.0, 20.44], [5.02, 12.05, 20.42], [3.28, 6.17, 20.5], [2.99, 8.98, 20.63], [0.48, 4.49, 21.1], [0.76, 7.31, 21.27], [2.5, 1.41, 21.3], [2.5, 4.48, 21.29], [2.51, 10.51, 21.35], [2.5, 7.47, 21.35], [0.47, 1.61, 21.38], [0.77, 10.54, 21.52], [3.29, 10.64, 22.89], [2.98, 7.37, 23.03], [0.02, 1.52, 23.06], [0.01, 10.64, 23.09], [0.01, 4.47, 23.09], [5.02, 7.55, 23.2], [3.29, 1.66, 23.17], [3.02, 4.51, 23.33], [0.5, 0.01, 23.79], [0.79, 2.8, 23.89], [2.51, 9.11, 24.04], [2.51, 12.15, 24.03], [2.43, 6.02, 23.97], [2.47, 2.97, 23.94], [0.53, 9.3, 24.02], [0.76, 5.98, 24.18], [4.25, 10.98, 36.41], [1.41, 8.95, 35.45], [3.87, 8.95, 34.68], [0.31, 10.98, 33.92], [2.8, 10.98, 33.46], [0.04, 8.95, 32.3], [1.35, 10.97, 31.4], [2.7, 0.83, 30.53], [4.89, 11.02, 29.38], [2.37, 11.0, 28.87], [3.86, 0.86, 28.0], [1.26, 8.94, 27.57], [3.35, 10.95, 26.43], [4.74, 9.04, 25.64], [4.25, 2.86, 36.41], [1.41, 0.83, 35.45], [3.87, 0.83, 34.68], [0.31, 2.86, 33.92], [2.8, 2.86, 33.46], [0.04, 0.83, 32.3], [1.35, 2.85, 31.4], [2.7, 4.88, 30.54], [4.9, 2.85, 29.39], [2.38, 2.85, 28.84], [3.86, 4.87, 28.01], [1.32, 0.86, 27.47], [3.59, 2.88, 26.35], [4.81, 0.57, 25.55], [4.25, 6.92, 36.41], [1.41, 4.89, 35.45], [3.87, 4.89, 34.68], [0.31, 6.92, 33.92], [2.8, 6.92, 33.46], [0.04, 4.89, 32.3], [1.35, 6.91, 31.4], [2.7, 8.94, 30.54], [4.89, 6.88, 29.4], [2.37, 6.89, 28.84], [3.8, 8.94, 28.09], [1.34, 4.85, 27.53], [3.43, 6.98, 26.38], [4.91, 5.15, 25.61]], "relaxed_positions_A": [[3.23, 1.04, 6.79], [2.99, 9.9, 6.92], [4.87, 4.07, 7.38], [4.74, 1.06, 7.33], [4.89, 7.11, 7.29], [4.83, 10.14, 7.18], [3.27, 4.25, 7.14], [2.98, 7.07, 7.27], [0.51, 2.55, 7.69], [0.78, 5.4, 7.79], [2.45, 11.62, 7.57], [2.48, 2.53, 7.78], [2.53, 8.62, 7.9], [2.53, 5.59, 7.92], [0.5, 11.88, 8.0], [0.77, 8.62, 8.13], [3.28, 8.72, 9.52], [2.96, 5.45, 9.64], [5.01, 11.76, 9.71], [5.0, 8.75, 9.7], [4.99, 2.56, 9.84], [4.99, 5.67, 9.79], [3.3, 11.94, 9.77], [2.98, 2.57, 9.9], [0.5, 10.26, 10.41], [0.78, 0.89, 10.54], [2.52, 7.21, 10.59], [2.53, 10.25, 10.57], [2.51, 4.09, 10.62], [2.53, 1.03, 10.61], [0.49, 7.39, 10.68], [0.77, 4.11, 10.81], [3.28, 4.24, 12.17], [2.99, 0.96, 12.31], [5.02, 7.3, 12.36], [5.02, 4.25, 12.36], [0.0, 10.29, 12.39], [0.0, 1.16, 12.39], [3.28, 7.46, 12.46], [2.99, 10.27, 12.6], [0.48, 5.78, 13.07], [0.77, 8.59, 13.22], [2.51, 2.71, 13.28], [2.51, 5.75, 13.29], [2.51, 11.79, 13.31], [2.51, 8.75, 13.31], [0.48, 2.9, 13.36], [0.77, 11.8, 13.5], [3.28, 11.93, 14.86], [2.99, 8.65, 14.99], [5.02, 2.81, 15.04], [5.02, 11.94, 15.04], [0.0, 5.8, 15.07], [0.0, 8.85, 15.07], [3.28, 2.97, 15.14], [2.99, 5.78, 15.28], [0.48, 1.29, 15.75], [0.77, 4.1, 15.9], [2.51, 10.4, 15.96], [2.51, 1.26, 15.97], [2.51, 7.3, 15.99], [2.51, 4.26, 15.99], [0.48, 10.59, 16.04], [0.77, 7.31, 16.18], [3.28, 7.44, 17.54], [2.99, 4.16, 17.67], [5.02, 10.5, 17.72], [5.02, 7.45, 17.72], [0.0, 1.31, 17.75], [0.0, 4.36, 17.75], [3.28, 10.66, 17.82], [2.99, 1.29, 17.96], [0.48, 8.98, 18.43], [0.77, 11.79, 18.58], [2.51, 5.91, 18.64], [2.51, 8.96, 18.65], [2.51, 2.81, 18.67], [2.51, 11.95, 18.67], [0.48, 6.1, 18.72], [0.77, 2.82, 18.86], [3.27, 2.96, 20.22], [2.99, 11.86, 20.35], [5.01, 6.01, 20.41], [5.01, 2.96, 20.4], [0.0, 9.0, 20.44], [5.01, 12.05, 20.42], [3.28, 6.17, 20.5], [2.98, 8.98, 20.64], [0.47, 4.49, 21.11], [0.76, 7.3, 21.27], [2.5, 1.41, 21.31], [2.5, 4.48, 21.31], [2.5, 10.51, 21.34], [2.5, 7.47, 21.35], [0.46, 1.61, 21.38], [0.77, 10.54, 21.52], [3.28, 10.65, 22.88], [2.98, 7.37, 23.04], [0.01, 1.52, 23.07], [0.0, 10.65, 23.08], [0.01, 4.48, 23.11], [5.01, 7.54, 23.2], [3.28, 1.67, 23.18], [3.0, 4.51, 23.35], [0.48, 0.01, 23.79], [0.78, 2.8, 23.9], [2.5, 9.12, 24.03], [2.49, 12.14, 24.0], [2.42, 6.03, 23.99], [2.47, 2.97, 23.99], [0.52, 9.31, 24.02], [0.75, 5.98, 24.21], [4.32, 10.95, 36.45], [1.47, 8.92, 35.49], [3.94, 8.92, 34.72], [0.37, 10.95, 33.96], [2.86, 10.95, 33.49], [0.1, 8.92, 32.33], [1.42, 10.95, 31.44], [2.77, 0.79, 30.55], [4.93, 10.98, 29.41], [2.41, 10.96, 28.87], [3.89, 0.85, 28.0], [1.3, 8.9, 27.57], [3.37, 10.94, 26.41], [4.76, 9.0, 25.65], [4.32, 2.83, 36.45], [1.47, 0.8, 35.49], [3.94, 0.8, 34.72], [0.37, 2.83, 33.96], [2.86, 2.83, 33.49], [0.1, 0.8, 32.33], [1.42, 2.83, 31.44], [2.77, 4.85, 30.56], [4.93, 2.83, 29.45], [2.42, 2.82, 28.88], [3.89, 4.85, 28.04], [1.37, 0.84, 27.52], [3.62, 2.87, 26.37], [4.88, 0.57, 25.59], [4.32, 6.89, 36.45], [1.47, 4.86, 35.49], [3.94, 4.86, 34.72], [0.37, 6.89, 33.96], [2.86, 6.89, 33.49], [0.1, 4.86, 32.33], [1.42, 6.89, 31.44], [2.77, 8.92, 30.55], [4.93, 6.86, 29.44], [2.41, 6.87, 28.88], [3.84, 8.91, 28.09], [1.37, 4.82, 27.59], [3.44, 6.93, 26.42], [4.96, 5.12, 25.66]], "largest_force_eV_per_A": 0.02}, "notes_on_the_results": {"warnings": ["Alone, the slab of Ni₃Sn₄ has rearranged, moving an atom of Ni by 2.5 Å. Its bare levels are that slab's, and the work is measured against it.", "The joined cell is the search's own, and wasn't started again from the lower bare film, so it may not be the lowest. A lower one would have a higher work, and could have another line-up and dipole.", "The comparison with measurements had each search's own bare slabs and joined cell, so it doesn't test a work that is found this way."]}, "run_times": ["structure search with the learned potential PET-MAD and D3 (154 atoms): 595 s on 16 vCPUs (AMD EPYC).", "r²SCAN+rVV10 potentials and edges of a bulk crystal in our DFT code (16 atoms): 5 s on 16 vCPUs (AMD EPYC).", "HSE06 band edges of a bulk crystal in our DFT code (16 atoms): 12 s on 16 vCPUs (Intel Xeon).", "r²SCAN+rVV10 relaxation of a slab in our DFT code, 7 runs (42 to 154 atoms): 71 to 489 s each on 16 vCPUs (AMD EPYC, Intel Xeon).", "r²SCAN+rVV10 single point of a slab in our DFT code, 7 runs (42 to 154 atoms): 65 to 453 s each on 16 vCPUs (AMD EPYC, Intel Xeon).", "r²SCAN+rVV10 relaxation of the film that starts from the table's slab in our DFT code (42 atoms): 82 s on 16 vCPUs (Intel Xeon).", "r²SCAN+rVV10 single point of the film that starts from the table's slab in our DFT code (42 atoms): 68 s on 16 vCPUs (Intel Xeon).", "HSE06 band edges of ZnSiN₂, at listed points and over the zone, in our DFT code (16 atoms): 18 s on 16 vCPUs (AMD EPYC)."]}